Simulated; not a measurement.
{"series": "Local modes of C_i in silicon, by charge", "what_changes": "the charge", "about": "These values are gathered from the members' own records, and the series may have further members that aren't given here. A pair of members is compared in the methods that have both. The methods disagree on it if two put it in opposite orders, each by more than any stated margin, and it's otherwise too close to tell if one is within that margin. Signs are counted likewise. A percentage is null where the mean size is within the margin. Agreement between methods doesn't show that they're right.", "quantities": [{"quantity": "the harmonic wavenumber of the highest local vibrational mode of the defect's light atoms and their neighbours, in cm⁻¹", "methods_and_checks": ["Plane-wave PAW DFT in VASP, by finite displacements, in cells of 64 to 224 sites. Each method relaxes the defect itself, on one fixed lattice. A mode counts as local only outside the host's phonon bands, so a defect with none may still vibrate faster than one whose mode lies in a gap between them. Another method's value is for the mode that is highest in r²SCAN, though it may not be that method's own highest. It's r²SCAN's value times their ratio, which may be from a smaller cell or fewer k-points. A small v is a vacancy. For modes of heavier atoms, r²SCAN passed a check against 45 measured lines in semiconductors, with none in an oxide. It found no mode for one. Its harmonic values of the rest were 2.0% off on average and 9% at worst, and its changes between defects in one host were 8% off, with the right sign in 269 of the 270 that were over 3%. HSE06 was about 2% off, and PBEsol and RPBE 3 to 4% too low."], "members": [{"member": "-1", "note": "In r²SCAN it lies 91% above the host's phonon bands. The light atom with the largest share is C (82%), which is nearest to Si at 1.76 Å and Si at 1.80 Å.", "r²SCAN": 994.0, "HSE06": 1001.0, "PBEsol": 978.0, "RPBE": 977.0}, {"member": "0", "note": "In r²SCAN it lies 82% above the host's phonon bands. The light atom with the largest share is C (82%), which is nearest to Si at 1.73 Å and Si at 1.81 Å.", "r²SCAN": 946.0, "HSE06": 947.0, "PBEsol": 940.0, "RPBE": 931.0}, {"member": "+1", "note": "In r²SCAN it lies 69% above the host's phonon bands. The light atom with the largest share is C (73%), which is nearest to Si at 1.77 Å and Si at 1.85 Å.", "r²SCAN": 876.0, "HSE06": 892.0, "PBEsol": 848.0, "RPBE": 850.0}], "agreement": {"margin": 10.0, "all methods": {"on_each_member's_sign": {"agree": 3, "disagree": 0}, "on_each_pair's_order": {"agree": 3, "disagree": 0}}, "HSE06 against r²SCAN": {"on_each_member's_sign": {"agree": 3, "disagree": 0}, "on_each_pair's_order": {"agree": 3, "disagree": 0}, "mean_difference": 8.0, "mean_absolute_difference_as_percent_of_the_mean_size": 0.9, "mean_absolute_difference_in_changes_between_members_as_percent_of_their_mean_size": 12.7}, "PBEsol against r²SCAN": {"on_each_member's_sign": {"agree": 3, "disagree": 0}, "on_each_pair's_order": {"agree": 3, "disagree": 0}, "mean_difference": -16.7, "mean_absolute_difference_as_percent_of_the_mean_size": 1.8, "mean_absolute_difference_in_changes_between_members_as_percent_of_their_mean_size": 18.6}, "RPBE against r²SCAN": {"on_each_member's_sign": {"agree": 3, "disagree": 0}, "on_each_pair's_order": {"agree": 3, "disagree": 0}, "mean_difference": -19.3, "mean_absolute_difference_as_percent_of_the_mean_size": 2.1, "mean_absolute_difference_in_changes_between_members_as_percent_of_their_mean_size": 9.3}}}]}